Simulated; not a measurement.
{"material": "amorphous Si₇₂Sr₂₈ oxide", "family": "silicate, aluminate and oxynitride glasses", "design": {"Al": 0, "Mg": 0, "Sr": 28, "La": 0, "Y": 0, "Sc": 0, "Ta": 0, "Ti": 0, "nitrogen": 0}, "nominal_atomic_percent": {"Si": 26.47, "Sr": 10.29, "O": 63.23}, "method": "One small cell of this glass, which a learned potential quenched from the melt. r²SCAN in the DFT code relaxed the atoms without spin, in a cell whose volume the potential had set, and HSE06 was run on the result. A gap lies between a cell's highest filled and lowest empty levels at Γ, so tail and defect states count. The formation energy is from the elements' crystals and O₂ and N₂ molecules, with no correction. The quench is many orders of magnitude faster than any real melt's, and the glass has no hydrogen or pores, so a deposited film may be denser or lighter. This composition may crystallise or unmix when it is really melted.", "check_against_measurements": "None of these values has been checked against measurements.", "atoms_in_the_cell": {"O": 50, "Si": 21, "Sr": 8}, "shows_crystalline_order": false, "formation_energy_ev_per_atom": -3.03, "r2scan_gap_ev": 4.57, "hse06_gap_ev": 5.569, "relaxation": {"converged": true, "steps": 9, "energy_change_ev": -0.15, "largest_force_left_ev_per_angstrom": 0.023}, "structure_from_the_learned_potential": {"cubic_cell_side_angstrom": 10.626, "positions_angstrom": {"O": [[5.036, 7.66, 1.375], [2.238, 6.869, 6.143], [3.181, 3.753, 5.73], [8.306, 9.938, 7.452], [10.261, 1.436, 2.006], [4.27, 5.816, 3.218], [6.676, 1.039, 3.571], [0.992, 9.803, 2.746], [0.069, 4.173, 8.174], [0.005, 6.78, 7.807], [2.866, 10.57, 9.846], [7.811, 9.869, 10.063], [10.476, 4.036, 2.223], [5.845, 10.354, 5.676], [7.993, 3.543, 1.539], [6.012, 2.75, 0.029], [1.389, 7.229, 2.981], [6.147, 9.055, 3.371], [4.425, 1.573, 6.914], [1.257, 8.613, 9.046], [0.143, 2.899, 5.9], [1.081, 1.816, 8.135], [8.574, 5.88, 2.7], [3.524, 5.423, 0.697], [5.12, 10.35, 1.323], [6.063, 5.348, 1.117], [0.026, 8.163, 5.594], [9.055, 9.7, 2.022], [6.608, 8.056, 8.675], [8.216, 1.583, 5.984], [0.073, 5.434, 5.673], [2.056, 2.729, 1.878], [2.251, 8.568, 0.755], [1.518, 6.093, 9.842], [2.497, 3.759, 9.409], [5.909, 10.573, 8.334], [0.37, 10.379, 0.238], [6.364, 3.228, 5.083], [8.532, 4.118, 6.547], [3.947, 5.989, 8.746], [3.459, 9.0, 3.043], [2.144, 1.25, 5.738], [4.251, 1.796, 4.31], [10.456, 0.284, 6.235], [3.835, 9.509, 7.084], [5.564, 3.157, 2.505], [8.274, 9.9, 4.823], [8.717, 3.452, 4.027], [0.269, 2.844, 10.474], [9.878, 7.281, 10.346]], "Si": [[6.402, 3.75, 1.192], [6.726, 10.21, 4.359], [4.915, 9.079, 2.248], [2.928, 5.347, 9.783], [8.919, 4.336, 2.659], [10.433, 10.452, 1.766], [7.971, 3.085, 5.41], [0.638, 6.881, 6.321], [4.949, 0.016, 7.015], [10.165, 4.231, 6.636], [8.833, 0.087, 6.165], [3.502, 2.202, 5.72], [0.427, 7.183, 9.313], [4.672, 6.047, 1.708], [0.988, 3.168, 9.07], [0.522, 2.727, 1.469], [7.214, 9.553, 8.624], [0.777, 1.572, 6.557], [5.693, 2.339, 3.873], [2.013, 8.533, 2.346], [1.656, 9.642, 10.243]], "Sr": [[2.03, 4.855, 3.551], [4.265, 8.471, 9.276], [2.156, 9.319, 5.403], [3.809, 1.765, 0.435], [9.573, 7.858, 3.568], [7.743, 7.56, 0.401], [7.436, 0.828, 1.044], [4.288, 5.743, 6.357]]}}, "structure_relaxed_by_dft": {"cubic_cell_side_angstrom": 10.626, "positions_angstrom": {"O": [[5.041, 7.666, 1.381], [2.227, 6.911, 6.289], [3.145, 3.737, 5.72], [8.299, 9.885, 7.41], [10.232, 1.405, 1.988], [4.292, 5.838, 3.247], [6.672, 1.045, 3.53], [0.95, 9.755, 2.727], [0.035, 4.162, 8.189], [10.563, 6.805, 7.869], [2.872, 10.584, 9.78], [7.843, 9.929, 10.017], [10.46, 4.003, 2.205], [5.883, 10.405, 5.663], [7.973, 3.567, 1.517], [5.972, 2.783, 0.046], [1.455, 7.217, 2.986], [6.142, 9.068, 3.379], [4.396, 1.571, 6.897], [1.305, 8.594, 9.044], [0.119, 2.896, 5.913], [1.111, 1.842, 8.114], [8.598, 5.847, 2.79], [3.489, 5.429, 0.765], [5.133, 10.336, 1.287], [6.053, 5.359, 1.136], [0.038, 8.136, 5.59], [9.028, 9.679, 1.967], [6.614, 8.083, 8.694], [8.226, 1.573, 6.007], [0.093, 5.446, 5.736], [2.035, 2.695, 1.85], [2.297, 8.613, 0.75], [1.495, 6.094, 9.878], [2.462, 3.761, 9.455], [5.926, 10.596, 8.308], [0.39, 10.371, 0.227], [6.372, 3.182, 5.113], [8.529, 4.12, 6.517], [3.95, 5.967, 8.816], [3.469, 9.018, 3.045], [2.125, 1.235, 5.709], [4.24, 1.804, 4.292], [10.456, 0.279, 6.261], [3.883, 9.505, 7.029], [5.563, 3.197, 2.539], [8.291, 9.923, 4.787], [8.693, 3.384, 4.0], [0.234, 2.792, 10.463], [9.929, 7.373, 10.436]], "Si": [[6.38, 3.765, 1.206], [6.74, 10.235, 4.338], [4.921, 9.093, 2.241], [2.907, 5.343, 9.839], [8.908, 4.314, 2.659], [10.413, 10.42, 1.732], [7.984, 3.058, 5.406], [0.62, 6.893, 6.4], [4.969, 0.037, 6.999], [10.159, 4.233, 6.647], [8.833, 0.069, 6.158], [3.484, 2.194, 5.701], [0.426, 7.21, 9.362], [4.677, 6.06, 1.737], [0.967, 3.167, 9.078], [0.502, 2.691, 1.46], [7.215, 9.572, 8.609], [0.775, 1.573, 6.549], [5.702, 2.336, 3.878], [2.029, 8.535, 2.338], [1.681, 9.654, 10.212]], "Sr": [[2.08, 4.833, 3.432], [4.256, 8.46, 9.238], [2.161, 9.268, 5.402], [3.804, 1.734, 0.404], [9.63, 7.828, 3.527], [7.761, 7.613, 0.327], [7.474, 0.88, 0.979], [4.24, 5.718, 6.439]]}}, "run_times": ["a learned potential's quench at 7 K/ps in LAMMPS, 4 melts to a run, 4 runs (400 atoms): 3,514 to 3,549 s each on 4 vCPUs (AMD EPYC).", "a learned potential's quench of 6 small cells in LAMMPS (79 atoms): 183 s on 4 vCPUs (AMD EPYC).", "r²SCAN relaxation, 6 runs (79 to 81 atoms): 33 to 66 s each on 16 vCPUs (AMD EPYC).", "r²SCAN single point, 6 runs (79 to 81 atoms): 9 to 24 s each on 16 vCPUs (AMD EPYC, Intel Xeon).", "HSE06 single point, 6 runs (79 to 81 atoms): 21 to 32 s each on 16 vCPUs (AMD EPYC)."]}